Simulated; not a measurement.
{"reaction": "Si(CH3)2(N(CH3)2)(OH) + H2O → Si(CH3)(N(CH3)2)(OH)2 + CH4", "what": "Protolysis in the gas: the OH of H2O takes the place of CH3 on Si, and that leaves with its H.", "about": "One reaction of two uncharged molecules in the gas. The first is a precursor for atomic layer or chemical vapour deposition, a fragment of one or the product of its earlier exchanges, and the other a co-reactant, etchant, by-product or radical that it may meet. Such reactions run where doses overlap, and are only analogues of those on a surface. The reaction was listed by rule, so the same pair may react faster in another way, and its molecules may never have been made. Each is taken as a monomer, though some, such as BH3 and many of Al's, dimerise. Formulas show which atoms are joined, and no multiple bonds.", "method": {"program": "PySCF 2.15.1, in Gaussian basis sets with density fitting. Elements beyond Kr have scalar-relativistic core potentials, and lighter ones no relativity.", "search": "The learned potential OrbMol-v2 searched each molecule's shapes, conformers and spins. It sought the path from random guesses with the bonds half made, and by drawing the free molecules together, and followed each saddle down on both sides. Isomers of one complex are taken to interconvert freely.", "structures": "The lowest few forms of each molecule and the lowest path's saddles were relaxed in ωB97X-D3(BJ), in def2-TZVP with def2-SVP on C and H. So were that path's intermediates, and the reactants' complex and the deepest one where the potential binds them by over 34 kJ/mol, in one whole spin. That functional also gave the harmonic vibrations (by finite differences), the dipoles, the Mayer bond orders and the Hirshfeld charges, whose free atoms are spherical, spin-restricted Hartree–Fock ones.", "energies": "Single points on those structures in def2-TZVPD, with no counterpoise correction. ωB97M-V is the main method, and each molecule has the spin that is lowest in it. Open shells are unrestricted, and so is a singlet saddle, pair's complex or molecule with a partly filled d shell, where ωB97X-D3(BJ) finds that lower. Those states were tested for stability only in that functional, from which the others start. The d⁰ molecules of Cr, Ru and Os were tested too, unless a doubt says otherwise, but are taken as open shells only where all four functionals prefer that by 8 kJ/mol or more, since exact exchange favours it. Other singlet molecules are restricted and untested. r²SCAN has no exact exchange, and usually puts barriers too low. Spin–orbit coupling is left out, but for the levels of free O, OH and halogen atoms, which are from separate first-order PBE0 runs in our DFT code.", "CCSD(T)": "On restricted Hartree–Fock orbitals with a frozen core, in def2-TZVPP, plus MP2's change on going to def2-QZVPP. It isn't extrapolated to a complete basis. Transition metals' outer s and p shells, and the d shells of Ga to Br and In to I, are correlated in these valence bases with no counterpoise correction, which overbinds their saddles and complexes (by up to 26 kJ/mol, or 39%, in a few tests in MP2).", "thermal_terms": "Ideal gases at 1 bar, of rigid rotors with unscaled harmonic vibrations, each in one conformer. The entropy of modes under about 100 cm⁻¹ is damped by Grimme's formula. All the methods share these terms.", "rates": "Transition-state theory from the free reactants over each saddle, with Eckart's tunnelling. That is in series with their meeting, as hard spheres 5 Å across, and with the products' parting, by detailed balance with such a meeting (or for a single product, with its falling apart at kT/h). They're forward rates, in the limit of high pressure, with any complex in a steady state. An error of 10 kJ/mol changes one eightfold at 300 °C. The shared entropies' error can be tenfold too, and isn't in the spread."}, "known_errors": ["Against measurements on small molecules, ωB97M-V missed three of our five marks. Its reaction enthalpies are off by 7 kJ/mol on average (8%) in 27 cases with no transition metal, which passed, and by 20 (24%) in 14 with one, which missed. Its 16 rates of abstraction are off threefold on average, which passed. Its 12 other rates are off twentyfold, and their changes between like cases by 106%, which missed. The worst are its only two of transition metals: Ti(NMe2)4 with NH3 is ten million times too slow, for no known reason, and Fe(CO)4 with H2, which changes spin, 20,000 times too fast. Its 20 activation energies are off by 7 kJ/mol (42%), which missed. In that order CCSD(T), which lacks that Ti case, is off by 6%, 16%, elevenfold, eightfold and 21%. Four more cases have no calculated rate. Nearly all the rates are of silanes and germanes, and none is of Mo, W, Ru, Rh or Ir, nor of an exchange between centres, a silylation, an addition to an oxo or a transfer of O.", "In 47 random cases with a rate, most of them small, a separate search from other random starts gave one over ten times higher in 1 (2%), by 300,000 times, and over ten times lower in 2.", "DFT refines only the potential's lowest saddle for a stage, unless that fails. "], "molecules": {"Si(CH3)2(N(CH3)2)(OH)": {"spin": "singlet", "reacting_bonds": ["Si–C 1.87 Å, order 1.12"], "charges_e": ["Si +0.45"], "dipole_D": 1.5, "symmetry_number": 1}, "H2O": {"spin": "singlet", "reacting_bonds": ["H–O 0.96 Å, order 1.00"], "dipole_D": 2.05, "symmetry_number": 2}, "Si(CH3)(N(CH3)2)(OH)2": {"spin": "singlet", "reacting_bonds": ["Si–O 1.65 Å, order 1.22"], "charges_e": ["Si +0.49"], "dipole_D": 0.36, "symmetry_number": 1}, "CH4": {"spin": "singlet", "reacting_bonds": ["H–C 1.10 Å, order 1.00"], "dipole_D": 0.0, "symmetry_number": 12}}, "reaction_enthalpy_at_298_K_kJ_mol": {"ωB97M-V": -116.4, "PW6B95-D3(BJ)": -119.1, "PBE0-D3(BJ)": -110.4, "r²SCAN-D4": -120.2, "CCSD(T)": -117.1, "range": "9.8 kJ/mol, 8% of their mean size", "signs": "agree"}, "of_which_zero_point_kJ_mol": 2.8, "reaction_entropy_at_298_K_J_mol_K": -10.5, "ωB97M-V_reaction_free_energy_at_1_bar_kJ_mol": {"100 °C": -112.5, "200 °C": -111.2, "300 °C": -109.9, "400 °C": -108.4}, "paths": [{"whole_spin": "singlet", "tries": 208, "path": "The lowest found. A lower one may exist.", "stages": [{"saddle_between": "the reactants' complex and the products' complex, by descents on the potential, whose saddle is like this one", "imaginary_mode_cm-1": "1287i", "enthalpy_over_the_free_reactants_at_298_K_kJ_mol": {"ωB97M-V": 170.1, "PW6B95-D3(BJ)": 169.1, "PBE0-D3(BJ)": 163.4, "r²SCAN-D4": 153.5, "CCSD(T)": 178.8, "range": "25.3 kJ/mol, 15% of their mean size", "signs": "agree"}, "of_which_zero_point_kJ_mol": 2.9, "entropy_at_298_K_J_mol_K": -179.0, "parting": ["Si–C 2.22 Å, order 0.60", "H–O 1.22 Å, order 0.44"], "forming": ["Si–O 1.91 Å, order 0.70", "H–C 1.37 Å, order 0.44"], "other_bonds_between_the_two": ["Si–H 1.86 Å, order 0.14"], "charge_on_the_first_reactants_atoms_e": 0.0, "structure_Å": "C 0.00 0.00 0.00; H -0.54 0.95 0.20; H 0.79 -0.09 0.78; H -0.70 -0.83 0.16; N 0.54 -0.02 -1.35; C 1.55 1.01 -1.50; H 1.11 2.01 -1.35; H 1.99 0.99 -2.50; H 2.38 0.90 -0.77; Si 0.63 -1.51 -2.28; C 1.20 -0.95 -3.96; H 0.73 -1.61 -4.71; H 2.29 -1.05 -4.08; H 0.92 0.09 -4.18; C 2.32 -2.13 -0.98; H 2.97 -1.31 -1.32; H 2.99 -3.01 -0.86; H 1.92 -1.89 0.02; O -0.95 -2.00 -2.04; H -1.53 -1.27 -1.80; O 0.95 -3.34 -2.74; H 0.18 -3.87 -2.49; H 1.65 -2.99 -1.81"}], "lowest_complexes_found": [{"what": "the reactants' complex", "enthalpy_over_the_free_reactants_at_298_K_kJ_mol": {"ωB97M-V": -31.9, "PW6B95-D3(BJ)": -28.0, "PBE0-D3(BJ)": -33.5, "r²SCAN-D4": -35.4, "range": "7.4 kJ/mol, 23% of their mean size", "signs": "agree"}, "entropy_at_298_K_J_mol_K": -141.4, "parting": ["Si–C 1.86 Å, order 1.15", "H–O 0.99 Å, order 0.97"], "forming": ["Si–O 3.26 Å, order 0.02", "H–C 3.31 Å, order 0.00"], "charge_on_the_first_reactants_atoms_e": 0.02}]}], "rates": {"°C": [100, 200, 300, 400], "log10_rate_constant_cm3_per_molecule_and_s": {"ωB97M-V": [-39.0, -34.0, -30.7, -28.3], "PW6B95-D3(BJ)": [-38.8, -33.9, -30.6, -28.2], "PBE0-D3(BJ)": [-38.0, -33.2, -30.0, -27.7], "r²SCAN-D4": [-36.7, -32.2, -29.1, -27.0], "CCSD(T)": [-40.2, -35.0, -31.4, -28.9], "range": [3.5, 2.8, 2.3, 1.9]}, "ωB97M-V_log10_chance_per_collision": [-29.7, -24.8, -21.5, -19.1], "ωB97M-V_limited_at_300_°C_by": "a saddle", "ωB97M-V_tunnelling_factor_at_the_highest_saddle": [3.7, 2.1, 1.6, 1.4]}, "run_times": ["search over shapes, conformers and spins, with the learned potential OrbMol-v2, 4 runs (3 to 20 atoms): 9 to 69 s each on 4 vCPUs (AMD EPYC, Intel Xeon).", "ωB97X-D3(BJ) relaxations and vibrations, and single points in four functionals, in PySCF, 2 runs (18 to 20 atoms): 753 to 1,094 s each on 8 vCPUs (AMD EPYC).", "ωB97X-D3(BJ) relaxations and vibrations, and single points in four functionals, in PySCF, 2 runs (3 to 5 atoms): 15 to 18 s each on 4 vCPUs (AMD EPYC).", "search for a reaction's path, with the learned potential OrbMol-v2, 2 runs (23 atoms): 1,014 to 1,086 s each on 16 vCPUs (AMD EPYC).", "ωB97X-D3(BJ) saddle search and vibrations, and single points in four functionals, in PySCF (23 atoms): 1,493 s on 8 vCPUs (AMD EPYC).", "ωB97X-D3(BJ) relaxation of a complex, its vibrations, and single points in four functionals, in PySCF (23 atoms): 3,416 s on 8 vCPUs (Intel Xeon).", "CCSD(T) in a triple-zeta basis, and MP2 in that and a quadruple-zeta one, in PySCF, 2 runs (20 to 23 atoms): 2,433 to 3,059 s each on 32 vCPUs (AMD EPYC, Intel Xeon).", "CCSD(T) in a triple-zeta basis, and MP2 in that and a quadruple-zeta one, in PySCF, 2 runs (3 to 5 atoms): 5 to 7 s each on 4 vCPUs (AMD EPYC).", "CCSD(T) in a triple-zeta basis, and MP2 in that and a quadruple-zeta one, in PySCF (18 atoms): 1,755 s on 16 vCPUs (AMD EPYC)."]}